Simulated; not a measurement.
{"material": "P2/c ScTaO₄(010) on I4₁/a ZrGeO₄(001)", "family": "junctions of semiconductors and insulators", "design": {"substrate": "ZrGeO4", "film": "ScTaO4", "fit": 1}, "method": "One abrupt interface between two stoichiometric slabs in vacuum, at 0 K, with the film strained to the substrate. Indices are on the axes of each space group's standard setting. Each crystal was relaxed beforehand in r²SCAN+rVV10 in VASP. The learned potential PET-MAD ranked its faces and endings, and with D3 chose the arrangement, and but for magnetic metals and some other magnets set the film's thinning and inner displacements and each slab's far face, which DFT holds as they are. r²SCAN+rVV10 in our DFT code (PAW, 480 eV, dipole correction) relaxed up to 6 Å on each side of the interface, and the same atoms of each slab alone, for up to three pairs of endings. The values are those of the pair with the highest work of separation less the cost of its two cuts, which is the potential's less what the bare slabs gain in DFT. Band edges are those of the unstrained bulk crystals in HSE06, plus any spin–orbit shift from r²SCAN in VASP, lined up by the atoms' potentials in each slab's middle, and followed to the interface along any field there.", "check_against_measurements": {"summary": "The valence offsets were compared with published measurements on 103 pairs, whatever face was measured, and the conduction offsets on 40, many of them derived from measured gaps. They were 0.91 and 0.93 eV off (root mean square). Half of the valence offsets were within 0.38 eV, but 19 missed by over 1 eV, and the worst by 3.9 eV. Sorted afterwards, those with a face that is said to be made neutral by a partly filled plane, or with a warning of a field, did no better than predicting no change, and those with a gap of over 6 eV were about 1.2 eV off. The work and the dipole are unchecked. About a fifth of the library was added after this comparison: most of its magnets, ordered alloys and semimetals, every crystal of over 24 atoms, and those with Pr, Nd or a noble gas.", "properties": {"valence offset": {"bar": "missed, with a mean error in a change of 0.92 eV, against a bar of 0.35 and 1.76 for predicting no change", "least_change_taken_as_resolved": "0.95 eV"}, "conduction offset": {"bar": "missed, with a mean error in a change of 0.70 eV, against a bar of 0.35 and 1.42 for predicting no change", "least_change_taken_as_resolved": "0.95 eV"}}}, "known_limit": "Our DFT code often warns that a k-mesh, which is shifted off Γ, lacks the crystal's symmetry. For 107 bulk crystals with that warning, the HSE06 gaps were within 0.1 eV of VASP's. Its effect on the slabs is untested.", "warnings": ["Nothing tests how far the two crystals would react in time, or whether this interface could be grown. Other faces, endings or oxygen contents can give very different values."], "substrate": {"formula": "ZrGeO4", "space_group": "I4_1/a", "lattice_lengths_A": [4.869, 4.869, 10.553], "face": "(001)", "cells_in_the_ending": 1, "outer_planes_before_relaxing": "O₂, ZrGe at 0.9 Å, O₂ at 1.7 Å, O₂ at 2.6 Å", "on_the_relaxed_bare_face": "each element's outermost atom lies at a depth of 0.0 Å for O, 0.7 Å for Ge and 1.0 Å for Zr", "hse06_gap_eV": 5.82, "r2scan_rvv10_gap_without_spin_orbit_coupling_eV": 4.63, "spin_orbit_coupling_included": true, "bare_ionisation_energy_eV": 8.81, "bare_electron_affinity_eV": 2.99}, "film": {"formula": "ScTaO4", "space_group": "P2/c", "lattice_lengths_A": [4.803, 5.675, 5.108], "face": "(010)", "cells_in_the_ending": 1, "outer_planes_before_relaxing": "O₂, Sc at 0.4 Å, Ta at 1.2 Å, O₂ at 1.6 Å", "on_the_relaxed_bare_face": "each element's outermost atom lies at a depth of 0.0 Å for O, 0.6 Å for Sc and 1.1 Å for Ta", "note": "The lattice lengths are the unstrained crystal's, and the bare levels the strained film's.", "hse06_gap_eV": 5.79, "r2scan_rvv10_gap_without_spin_orbit_coupling_eV": 4.66, "spin_orbit_coupling_included": true, "bare_ionisation_energy_eV": 8.03, "bare_electron_affinity_eV": 2.24}, "fit": "1 cell of ScTaO₄(010) on 1 of ZrGeO₄(001), with [100] along [100], in 23.7 Å² and 90 atoms; the film is strained by +1.6% and −4.9% in the plane and +1.5% along its normal", "values": {"valence_offset_eV": 0.22, "conduction_offset_eV": 0.19, "work_of_separation_J_per_m2": 2.5, "shortest_distance_across_A": 2.14, "interface_dipole_eV": -0.56, "alignment": "staggered (type II), with the lower conduction edge in ZrGeO₄ and the higher valence edge in ScTaO₄"}, "standard_errors": {}, "definitions": {"valence_offset_eV": "The film's valence edge less the substrate's.", "conduction_offset_eV": "The film's conduction edge less the substrate's.", "work_of_separation_J_per_m2": "The energy to part the interface into two relaxed slabs, with the film still strained.", "shortest_distance_across_A": "The shortest distance between an atom of the substrate and one of the film.", "interface_dipole_eV": "How far joining raises the film's levels against the substrate's, from where a common vacuum level puts them."}, "search": ["the learned potential PET-MAD, with D3's dispersion, relaxed 32 placings, and has a work of separation of 2.51 J/m² for this one", "ZrGeO₄ ends, before relaxing and in one cell of its face, in O₂, ZrGe at 0.9 Å, O₂ at 1.7 Å, O₂ at 2.6 Å", "ScTaO₄ ends, before relaxing and in one cell of its face, in O₂, Sc at 0.4 Å, Ta at 1.2 Å, O₂ at 1.6 Å"], "other_endings": [], "bonding": "shortest distance across 2.14 Å (Sc–O, the film's atom first); contacts within 1.17 times their covalent radii and 0.7 Å of both atoms' shortest: Sc–O 8.4 per nm² at 2.14 Å, O–Zr 8.4 per nm² at 2.33 Å", "structure": {"cell_A": [[4.869, 0.0, 0.0], [0.0, 4.869, 0.0], [0.0, 0.0, 53.76]], "symbols": "O O Zr Ge O O O O Zr Ge O O O O Zr Ge O O O O Zr Ge O O O O Zr Ge O O O O Zr Ge O O O O Zr Ge O O O O Sc Ta O O O O Ta Sc O O O O Sc Ta O O O O Ta Sc O O O O Sc Ta O O O O Ta Sc O O O O Sc Ta O O O O Ta Sc O O", "substrate_atoms": 42, "positions_from_the_learned_potential_A": [[3.82, 3.63, 6.72], [1.04, 1.23, 6.72], [2.43, 2.43, 7.68], [4.87, 4.87, 7.45], [3.62, 0.88, 8.39], [1.25, 3.98, 8.39], [1.32, 1.59, 9.42], [3.55, 3.28, 9.42], [2.43, 4.87, 10.24], [4.87, 2.43, 10.24], [0.84, 3.74, 11.1], [4.03, 1.13, 11.1], [1.59, 1.14, 12.02], [3.27, 3.73, 12.02], [0.0, 0.0, 12.89], [2.43, 2.43, 12.89], [1.14, 3.27, 13.75], [3.73, 1.59, 13.75], [3.73, 4.03, 14.66], [1.14, 0.84, 14.66], [0.0, 2.43, 15.52], [2.43, 0.0, 15.52], [3.27, 1.3, 16.39], [1.59, 3.57, 16.39], [4.03, 3.57, 17.29], [0.84, 1.3, 17.29], [2.43, 2.43, 18.16], [0.0, 0.0, 18.16], [3.57, 0.84, 19.03], [1.3, 4.03, 19.03], [1.3, 1.6, 19.94], [3.57, 3.27, 19.94], [2.43, 0.0, 20.79], [4.87, 2.44, 20.79], [0.84, 3.73, 21.66], [4.03, 1.14, 21.66], [1.58, 1.12, 22.58], [3.29, 3.75, 22.58], [0.0, 4.87, 23.45], [2.44, 2.43, 23.39], [1.16, 3.27, 24.26], [3.71, 1.59, 24.26], [1.26, 3.37, 47.04], [3.6, 1.49, 47.04], [0.0, 0.0, 46.45], [2.44, 2.44, 45.94], [1.34, 0.92, 45.35], [3.53, 3.95, 45.36], [3.51, 1.54, 44.23], [1.36, 3.34, 44.23], [2.43, 0.0, 43.7], [0.0, 2.44, 42.99], [3.71, 4.1, 42.56], [1.16, 0.78, 42.56], [1.16, 3.2, 41.29], [3.71, 1.67, 41.29], [0.0, 0.0, 40.89], [2.44, 2.44, 40.13], [1.37, 0.88, 39.64], [3.5, 4.0, 39.64], [3.5, 1.56, 38.48], [1.37, 3.31, 38.48], [2.43, 0.0, 37.99], [0.0, 2.44, 37.23], [3.71, 4.11, 36.83], [1.16, 0.77, 36.82], [1.16, 3.2, 35.54], [3.71, 1.67, 35.53], [0.0, 0.0, 35.13], [2.44, 2.44, 34.37], [1.37, 0.88, 33.88], [3.5, 4.0, 33.88], [3.5, 1.56, 32.72], [1.37, 3.31, 32.72], [2.43, 0.0, 32.23], [0.0, 2.44, 31.47], [3.71, 4.11, 31.07], [1.16, 0.77, 31.07], [1.16, 3.21, 29.81], [3.71, 1.67, 29.81], [4.87, 0.0, 29.36], [2.43, 2.44, 28.65], [1.34, 0.9, 28.12], [3.52, 3.97, 28.12], [3.49, 1.52, 27.04], [1.38, 3.35, 27.04], [2.44, 0.0, 26.45], [0.0, 2.43, 25.84], [3.73, 4.08, 25.31], [1.15, 0.79, 25.31]], "relaxed_positions_A": [[3.82, 3.63, 6.72], [1.04, 1.23, 6.72], [2.43, 2.43, 7.68], [4.87, 4.87, 7.45], [3.62, 0.88, 8.39], [1.25, 3.98, 8.39], [1.32, 1.59, 9.42], [3.55, 3.28, 9.42], [2.43, 4.87, 10.24], [4.87, 2.43, 10.24], [0.84, 3.74, 11.1], [4.03, 1.13, 11.1], [1.59, 1.14, 12.02], [3.27, 3.73, 12.02], [0.0, 0.0, 12.89], [2.43, 2.43, 12.89], [1.14, 3.27, 13.75], [3.73, 1.59, 13.75], [3.73, 4.03, 14.66], [1.14, 0.84, 14.66], [0.0, 2.43, 15.52], [2.43, 0.0, 15.52], [3.27, 1.3, 16.39], [1.59, 3.57, 16.39], [4.03, 3.57, 17.29], [0.84, 1.3, 17.29], [2.43, 2.43, 18.16], [0.0, 0.0, 18.16], [3.57, 0.84, 19.03], [1.3, 4.03, 19.03], [1.3, 1.59, 19.94], [3.57, 3.27, 19.94], [2.43, 0.0, 20.8], [4.87, 2.43, 20.8], [0.85, 3.73, 21.66], [4.02, 1.14, 21.66], [1.58, 1.12, 22.59], [3.29, 3.75, 22.59], [0.0, 4.87, 23.46], [2.43, 2.43, 23.4], [1.15, 3.27, 24.27], [3.71, 1.59, 24.27], [1.26, 3.37, 47.07], [3.6, 1.49, 47.07], [0.0, -0.0, 46.48], [2.44, 2.43, 45.97], [1.34, 0.92, 45.39], [3.53, 3.95, 45.39], [3.51, 1.53, 44.26], [1.36, 3.34, 44.26], [2.43, -0.0, 43.74], [0.0, 2.43, 43.03], [3.71, 4.1, 42.59], [1.16, 0.77, 42.59], [1.16, 3.2, 41.33], [3.71, 1.67, 41.32], [0.0, -0.0, 40.92], [2.43, 2.43, 40.16], [1.37, 0.87, 39.67], [3.5, 4.0, 39.67], [3.5, 1.56, 38.51], [1.37, 3.31, 38.51], [2.43, 0.0, 38.02], [0.0, 2.43, 37.26], [3.71, 4.11, 36.86], [1.16, 0.77, 36.86], [1.16, 3.2, 35.57], [3.71, 1.67, 35.56], [0.0, -0.0, 35.16], [2.43, 2.43, 34.4], [1.37, 0.87, 33.91], [3.5, 4.0, 33.91], [3.5, 1.56, 32.75], [1.37, 3.31, 32.76], [2.43, 0.0, 32.26], [0.0, 2.43, 31.5], [3.71, 4.11, 31.1], [1.16, 0.77, 31.1], [1.16, 3.21, 29.83], [3.71, 1.66, 29.83], [4.87, 0.0, 29.4], [2.43, 2.44, 28.67], [1.35, 0.9, 28.14], [3.52, 3.98, 28.14], [3.49, 1.53, 27.05], [1.38, 3.34, 27.05], [2.43, 0.0, 26.48], [0.0, 2.44, 25.86], [3.72, 4.08, 25.33], [1.15, 0.79, 25.33]], "largest_force_eV_per_A": 0.062}, "run_times": ["structure search with the learned potential PET-MAD and D3 (90 atoms): 231 s on 16 vCPUs (AMD EPYC).", "r²SCAN+rVV10 potentials and edges of a bulk crystal in our DFT code, 2 runs (12 atoms): 5 to 6 s each on 16 vCPUs (AMD EPYC).", "HSE06 band edges of a bulk crystal in our DFT code, 2 runs (12 atoms): 11 to 14 s each on 16 vCPUs (AMD EPYC).", "r²SCAN+rVV10 relaxation of a slab in our DFT code, 3 runs (42 to 90 atoms): 33 to 234 s each on 16 vCPUs (AMD EPYC, Intel Xeon).", "r²SCAN+rVV10 single point of a slab in our DFT code, 3 runs (42 to 90 atoms): 40 to 84 s each on 16 vCPUs (AMD EPYC, Intel Xeon)."]}